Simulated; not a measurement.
{"formula": "Zr5MnBi3", "space_group": "P-62m", "property": "magnetic ground state among collinear orders", "method": {"name": "r²SCAN", "program": "dft", "known_error": "On metals of V to Ni other than oxides and halides in our tests, it told rightly whether a magnet has a net moment or is an antiferromagnet in 82 of 96, made strong magnets' net moments 14% too large on average, and gave moments to 13 of 22 that have no magnetic order. Its competing phases and elements may have used any of our builds. Put on one zero, their energies agreed within 0.13 meV per atom in nine of ten, but about one magnetic run in fifty ended in another state."}, "notes": ["The moments are spins alone, and a site's is that within a sphere whose radius is about 0.4 of its atom's shortest bond.", "A label such as Zr1 counts that element's sites, in the structure's order.", "The values with spin–orbit coupling rest on a further run, with no atom moved and the spins started along c. All the others leave it out.", "Plain r²SCAN's moments in the antiferromagnetic metals that we tested were about right where the measured ones are large, but 1 to 2 μB too high where those are about 2 μB or less. Plain r²SCAN also gives moments, small or large, to many metals that have no magnetic order."], "caution": "Some of these results are doubtful; see the notes after them.", "values": {"magnetic_order": "antiferromagnetic", "kind_of_order_is_decided_in_this_method": true, "net_moment_μB_per_formula_unit": 0.0, "site_moments_μB": {"Zr1": [0.27, -0.27], "Mn": [3.33, -3.33]}, "with_spin_orbit": {"sizes_of_spin_moments_μB": {"Zr": {"from": 0.0, "to": 0.27}, "Mn": 3.33}}, "without_it_on_the_same_k_points": {"sizes_of_spin_moments_μB": {"Zr": {"from": 0.0, "to": 0.27}, "Mn": 3.33}}, "list_of_orders": [{"order": "parallel spins", "energy_meV_per_magnetic_atom": 0}, {"order": "spins opposed in none of the Mn–Mn pairs at 2.96 Å and 1/3 at 8.84 Å", "energy_meV_per_magnetic_atom": 16.3}, {"order": "spins opposed in none of the Mn–Mn pairs at 2.96 Å and 2/3 at 8.84 Å", "energy_meV_per_magnetic_atom": 35}, {"order": "spins opposed in half of the Mn–Mn pairs at 2.96 Å and 2/3 at 8.84 Å", "energy_meV_per_magnetic_atom": 39}, {"order": "the ground state's order (spins opposed in half of the Mn–Mn pairs at 2.96 Å and none at 8.84 Å)", "energy_meV_per_magnetic_atom": 45}, {"order": "spins opposed in all of the Mn–Mn pairs at 2.96 Å and 2/3 at 8.84 Å", "energy_meV_per_magnetic_atom": 77}]}, "structure": {"cell": {"a": 8.869, "c": 5.899}, "sites": [["Zr", "3f", 0.2468, 0, 0], ["Zr", "3g", 0.7153, 0, 0.5], ["Zr", "4h", "1/3", "2/3", 0.2531], ["Mn", "2e", 0, 0, 0.2892], ["Bi", "3f", 0.6062, 0, 0], ["Bi", "3g", 0.3715, 0, 0.5]], "relaxed_in": "r²SCAN", "starting_structure": "a guess, made by putting other elements into a known structure and scaling its cell"}, "ground_state": {"method": "r²SCAN", "program": "dft", "energy_above_hull_meV_per_atom": 49}, "notes_on_the_results": {"notes": ["By their coarse meshes of k-points, the list's energies can be several meV off.", "The crystal's relaxation began in space group P6_3/mcm with 18 atoms in the primitive cell, and didn't keep that symmetry.", "Spins are opposed in all of the Mn–Mn pairs at 2.49 Å and in none at 3.41 Å. The spins form (001) layers 2.5 to 3.4 Å apart, two up and two down.", "This is the lowest state found from seven collinear starts. The list's distances and energies, per Mn, are from rougher runs with fewer k-points, on the structure relaxed from parallel spins. With the two compared states relaxed and with the full k-points, this state lies 34 meV per Mn below parallel spins. The list leaves out further states, from +87 up.", "This order ends lower than in the list, after a relaxation that shifts atoms by up to 0.23 Å."]}}